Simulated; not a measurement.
{"property": "how strain changes a point defect's energies", "host": "polar Hf0.5Zr0.5O2 with its cations ordered", "formula": "HfZrO4", "defect": "Y on a site of Zr paired with a vacancy of O", "symbol": "Y_Zr–v_O", "method": "Plane-wave PAW DFT in our DFT code, in a supercell of 144 sites with one k-point away from Γ, Gaussian smearing of 0.01 eV and no symmetry, at 0 K and without vibrations, dispersion or spin–orbit coupling. Each charge starts from its own lowest site, structure and spin, which a search of many sites, rebonded shapes and random moves had found in r²SCAN and HSE06, without strain and with an older build. HSE06 relaxed the atoms to 0.005 eV/Å without strain, and to 0.01 at each strain of the series. DD-r²SCAN and r²SCAN each moved the atoms again, without strain. Each method has its own lattice and elastic constants, and its cutoff's middle is 510 eV in HSE06, 570 eV in DD-r²SCAN and 570 eV in r²SCAN. DD-r²SCAN is a dielectric-dependent global hybrid on r²SCAN, whose 20.5% of exact exchange is the inverse of r²SCAN's optical permittivity. Each relaxed cell was searched for lower electronic states, with an open shell's net spin held. A strained one starts from the unstrained structure and magnetic order, so another form may come lower under strain. Dipoles come from the stress less the perfect supercell's, averaged over the defect's own symmetry. Charged formation energies have Kumagai and Oba's correction, with r²SCAN's static permittivity and its slope in the strain. Their dipoles take the band edge's own slope, in place of the program's estimated offset.", "known_error": "Against measurements, and as a share of their mean size, HSE06 missed the volumes of 12 dopants in Si, Ge, GaAs and diamond by 20% on average, the pressure shifts of 16 levels in Si, Ge, GaAs and InP by 19%, and the traceless dipoles of 6 defects in Si and diamond by 26%, with every clear sign right. Most of those levels' shifts are largely the band's own. No other host was checked, and so no oxide or nitride.", "definitions": "Strain and stress are positive in tension. The conventional cell's a lies along x and its b in the plane of x and y, and tensors are listed as xx, yy, zz, yz, xz and xy. The elastic dipole is minus the formation energy's slope in the strain, with the atoms' chemical potentials fixed. The relaxation volume is that energy's slope in the pressure, where 1 Å³ is 6.24 meV/GPa. It's the crystal's change of volume at a fixed number of sites. An atom's listed neighbours are only its nearest, and may leave out bonds that are over about a tenth longer. So these volumes and the series leave out the new site that a vacancy's atom may take elsewhere, which its formation volume and enthalpy would include. A charged defect's values depend on where its electrons go, and have the Fermi level tied to the valence band's top unless they name the conduction band. Where a strain splits either edge, dipoles and slopes take its mean, while the series takes the highest valence state and the lowest conduction one. Under biaxial strain the crystal is a film on the named plane with a free face, and under uniaxial stress a bar along the named direction with free sides, both by linear elasticity. The values hold only for the printed form and its copies under the host's symmetry. Any form on an unlike site or along an unlike bond wasn't strained, though it can lie close in energy and have slopes of the other sign.", "notes": ["By the search it can also take the charge -3 and -1, at which it wasn't strained.", "All the methods share a supercell and k-point that needn't have the host's symmetry. Where an unpaired electron has nearly equal orbitals to choose from, that can pick one or turn the dipole."], "host_crystal": {"space_group": "Pc", "a_b_c_Å": {"HSE06": [5.256, 5.046, 5.072], "DD-r²SCAN": [5.242, 5.034, 5.059], "r²SCAN": [5.265, 5.051, 5.078]}, "β_in_HSE06_degrees": 90.2, "volume_per_atom_Å3": {"HSE06": 11.21, "DD-r²SCAN": 11.13, "r²SCAN": 11.25}, "bulk_modulus_GPa": {"HSE06": 215, "DD-r²SCAN": 227, "r²SCAN": 214}, "elastic_constants_in_HSE06_GPa": {"C11": 370, "C12": 141, "C13": 105, "C22": 415, "C23": 132, "C25": 3, "C33": 406, "C35": 3, "C44": 95, "C46": -2, "C55": 88, "C66": 130}, "band_gap_eV": {"HSE06": 5.63, "DD-r²SCAN": 6.36, "r²SCAN": 4.47}, "gap_under_pressure_meV_per_GPa": {"HSE06": 10.9, "DD-r²SCAN": 13.5, "r²SCAN": 13.0}, "dipole_to_add_per_unit_charge_for_the_conduction_band_in_HSE06_eV": [-0.3, 3.6, 4.3, 0.0, 0.6, 0.0]}, "states": [{"charge": 2, "net_spin_μB": 1, "structure_in_HSE06": {"point_group_within_0.04_Å": "1", "in_words": "One Y has 6 O at 2.17 to 2.34 Å and 1 O at 2.78 Å, and lies on a site of Zr, which in the perfect crystal has 7 neighbours at a mean 2.16 Å. A site of O, which in the perfect crystal has 3 neighbours at a mean 2.10 Å, is empty, with 1 Y at 2.10 Å, 1 Hf at 2.34 Å and 1 Zr at 2.37 Å from its middle. The host's other largest moves are O by 0.43 Å and O by 0.38 Å. The largest moments, in μB, are 0.52 on O and 0.36 on O.", "nearest_atoms_Å": ["Y -0.41 0.88 0.40", "O 1.13 -2.85 -0.91", "O 0.99 1.93 1.68", "O -2.04 -0.32 -0.53", "O -1.68 2.20 1.66", "O -1.55 2.25 -0.97", "O 1.17 1.83 -0.97", "Hf -0.18 -1.97 -2.38", "O -1.23 -0.34 2.22", "Zr 2.39 -1.90 0.44", "O 1.34 -0.70 1.85", "O -3.48 -0.80 2.09"]}, "Bader_charges_and_volumes_in_HSE06": "Y +2.26 e and 12.7 Å³; the perfect host's Hf +2.78 e and 9.7 Å³; the perfect host's O -1.38 e and 11.9 Å³; the perfect host's Zr +2.74 e and 9.8 Å³", "elastic_dipole_eV": {"HSE06": [3.8, 7.7, 11.5, 2.1, -0.7, -2.1], "DD-r²SCAN": [5.0, 6.6, 10.8, 1.4, -0.5, -3.6], "r²SCAN": [4.1, 6.8, 10.7, 2.0, -0.4, -1.4]}, "relaxation_volume_Å3": {"HSE06": 5.6, "DD-r²SCAN": 5.3, "r²SCAN": 5.4}, "relaxation_volume_with_the_Fermi_level_at_the_conduction_band_Å3": {"HSE06": 9.1, "DD-r²SCAN": 9.6, "r²SCAN": 9.5}, "slopes_of_the_formation_energy": {"meV_per_%_of_biaxial_strain": {"(0 0 1)": {"HSE06": -48, "DD-r²SCAN": -52, "r²SCAN": -45}}, "meV_per_%_of_strain_under_uniaxial_stress": {"[1 0 0]": {"HSE06": 3, "DD-r²SCAN": -11, "r²SCAN": -2}}}}, {"charge": 1, "net_spin_μB": 0, "structure_in_HSE06": {"point_group_within_0.1_Å": "1", "in_words": "One Y has 6 O at 2.17 to 2.32 Å, and lies on a site of Zr, which in the perfect crystal has 7 neighbours at a mean 2.16 Å. A site of O, which in the perfect crystal has 3 neighbours at a mean 2.10 Å, is empty, with 1 Y at 2.11 Å, 1 Hf at 2.35 Å and 1 Zr at 2.38 Å from its middle. The host's other largest moves are O by 0.36 Å and O by 0.31 Å.", "nearest_atoms_Å": ["Y -0.42 0.88 0.41", "O 1.01 1.93 1.66", "O 1.15 -2.86 -0.95", "O -1.70 2.22 1.63", "O -2.09 -0.29 -0.50", "O -1.06 -0.22 2.26", "O -1.55 2.25 -0.99", "O 1.18 1.83 -0.98", "Hf -0.16 -1.97 -2.41", "Zr 2.40 -1.91 0.41", "O 1.47 -0.73 1.88"]}, "Bader_charges_and_volumes_in_HSE06": "Y +2.25 e and 12.8 Å³", "elastic_dipole_eV": {"HSE06": [5.5, 4.3, 9.2, 1.7, 0.4, -1.2], "DD-r²SCAN": [5.7, 4.4, 9.3, 1.7, 0.4, -1.3], "r²SCAN": [5.5, 4.1, 8.7, 1.6, 0.5, -1.1]}, "relaxation_volume_Å3": {"HSE06": 4.8, "DD-r²SCAN": 4.7, "r²SCAN": 4.6}, "relaxation_volume_with_the_Fermi_level_at_the_conduction_band_Å3": {"HSE06": 6.5, "DD-r²SCAN": 6.8, "r²SCAN": 6.7}, "slopes_of_the_formation_energy": {"meV_per_%_of_biaxial_strain": {"(0 0 1)": {"HSE06": -45, "DD-r²SCAN": -45, "r²SCAN": -43}}, "meV_per_%_of_strain_under_uniaxial_stress": {"[1 0 0]": {"HSE06": -28, "DD-r²SCAN": -28, "r²SCAN": -28}}}}, {"charge": 0, "net_spin_μB": 1, "structure_in_HSE06": {"point_group_within_0.04_Å": "1", "in_words": "One Y has 6 O at 2.20 to 2.33 Å, and lies on a site of Zr, which in the perfect crystal has 7 neighbours at a mean 2.16 Å. A site of O, which in the perfect crystal has 3 neighbours at a mean 2.10 Å, is empty, with 1 Y at 1.99 Å, 1 Hf at 2.23 Å and 1 Zr at 2.26 Å from its middle. The largest moments, in μB, are 0.26 on Hf, 0.21 on Y and 0.21 on Zr.", "nearest_atoms_Å": ["Y -0.40 0.83 0.38", "O 1.00 1.94 1.67", "Hf -0.13 -1.88 -2.28", "O -2.20 -0.21 -0.46", "Zr 2.26 -1.85 0.38", "O -1.06 -0.18 2.27", "O -1.55 2.28 -0.96", "O 1.18 1.91 -0.96", "O -1.71 2.25 1.65"]}, "Bader_charges_and_volumes_in_HSE06": "Y +2.17 e and 13.1 Å³", "elastic_dipole_eV": {"HSE06": [3.4, 4.9, 7.0, 1.0, -0.1, 0.2], "DD-r²SCAN": [3.7, 5.0, 7.1, 0.9, -0.2, 0.3], "r²SCAN": [3.3, 4.6, 6.7, 0.9, -0.1, 0.3]}, "relaxation_volume_Å3": {"HSE06": 3.8, "DD-r²SCAN": 3.7, "r²SCAN": 3.7}, "slopes_of_the_formation_energy": {"meV_per_%_of_biaxial_strain": {"(0 0 1)": {"HSE06": -43, "DD-r²SCAN": -45, "r²SCAN": -39}}, "meV_per_%_of_strain_under_uniaxial_stress": {"[1 0 0]": {"HSE06": -9, "DD-r²SCAN": -9, "r²SCAN": -7}}}}], "levels": [{"transition": "(+2/+1)", "notes": ["In r²SCAN it lies outside the gap."], "above_the_valence_band_eV": {"HSE06": 0.43, "DD-r²SCAN": 0.78, "r²SCAN": -0.15}, "growth_of_its_distance_from_the_valence_band_meV_per_GPa": {"HSE06": -5, "DD-r²SCAN": -4, "r²SCAN": -5}, "growth_of_its_distance_from_the_conduction_band_meV_per_GPa": {"HSE06": 16, "DD-r²SCAN": 18, "r²SCAN": 18}}, {"transition": "(+1/0)", "above_the_valence_band_eV": {"HSE06": 3.88, "DD-r²SCAN": 4.2, "r²SCAN": 3.06}, "growth_of_its_distance_from_the_valence_band_meV_per_GPa": {"HSE06": -6, "DD-r²SCAN": -6, "r²SCAN": -6}, "growth_of_its_distance_from_the_conduction_band_meV_per_GPa": {"HSE06": 17, "DD-r²SCAN": 19, "r²SCAN": 19}}], "agreement_of_the_methods": "Each of the defect's volumes and slopes has 3 methods. Of the 15 that aren't close to zero, they differ on the sign of 1 (the uniaxial slope for the charge +2 on [1 0 0]), and their range is a median 10% of the largest size. They agree on the order of the charges' volumes. With r²SCAN in VASP at 600 eV, on the same lattice, elastic constants and k-points, the relaxation volume of the charge 0 is 3.9 Å³ against 3.7, which differs by 2% of the host's volume per atom. Its dipole's components change by up to 0.3 eV and its principal values by 0.3, of at most 7.1.", "series_in_HSE06": {"hydrostatic_pressure": {"volume_change_%": [-1.5, 0.0, 1.5], "pressure_GPa": [3.38, 0.0, -3.06], "band_gap_eV": [5.668, 5.627, 5.598], "charge_+2": {"change_in_formation_energy_meV": [107, 0, -117], "the_same_at_the_conduction_band_meV": [190, 0, -175], "mean_distance_from_Y_to_its_6_nearest_O_Å": [2.24, 2.249, 2.258], "mean_distance_from_an_empty_site_of_O_to_its_neighbours_Å": [2.254, 2.272, 2.29]}, "charge_+1": {"change_in_formation_energy_meV": [95, 0, -99], "the_same_at_the_conduction_band_meV": [136, 0, -128], "mean_distance_from_Y_to_its_6_nearest_O_Å": [2.232, 2.242, 2.252], "mean_distance_from_an_empty_site_of_O_to_its_neighbours_Å": [2.264, 2.281, 2.298]}, "charge_0": {"change_in_formation_energy_meV": [75, 0, -77], "mean_distance_from_Y_to_its_6_nearest_O_Å": [2.261, 2.271, 2.282], "mean_distance_from_an_empty_site_of_O_to_its_neighbours_Å": [2.145, 2.162, 2.179]}, "(+2/+1)_above_the_valence_band_eV": [0.422, 0.435, 0.452], "(+1/0)_above_the_valence_band_eV": [3.865, 3.884, 3.906]}, "biaxial_strain_on_(0 0 1)": {"strain_%": [-2.0, -1.0, 0.0, 1.0, 2.0], "stress_GPa": [-10.21, -4.89, 0.0, 4.36, 8.01], "volume_change_per_unit_strain": 1.42, "band_gap_eV": [5.648, 5.638, 5.627, 5.625, 5.643], "rise_of_the_valence_top_beyond_its_mean_slope_meV": [0, -1, 0, -4, -19], "charge_+2": {"change_in_formation_energy_meV": [79, 41, 0, -54, -124], "the_same_at_the_conduction_band_meV": [122, 64, 0, -57, -91], "mean_distance_from_Y_to_its_6_nearest_O_Å": [2.232, 2.241, 2.249, 2.257, 2.266], "mean_distance_from_an_empty_site_of_O_to_its_neighbours_Å": [2.237, 2.254, 2.272, 2.289, 2.306]}, "charge_+1": {"change_in_formation_energy_meV": [74, 40, 0, -49, -109], "the_same_at_the_conduction_band_meV": [95, 52, 0, -51, -92], "mean_distance_from_Y_to_its_6_nearest_O_Å": [2.225, 2.233, 2.242, 2.251, 2.262], "mean_distance_from_an_empty_site_of_O_to_its_neighbours_Å": [2.248, 2.264, 2.281, 2.297, 2.313]}, "charge_0": {"change_in_formation_energy_meV": [67, 39, 0, -46, -91], "mean_distance_from_Y_to_its_6_nearest_O_Å": [2.253, 2.262, 2.271, 2.281, 2.292], "mean_distance_from_an_empty_site_of_O_to_its_neighbours_Å": [2.133, 2.148, 2.162, 2.176, 2.189]}, "(+2/+1)_above_the_valence_band_eV": [0.429, 0.434, 0.435, 0.439, 0.45], "(+1/0)_above_the_valence_band_eV": [3.877, 3.883, 3.884, 3.888, 3.901]}, "uniaxial_stress_along_[1 0 0]": {"strain_%": [-1.0, 0.0, 1.0], "stress_GPa": [-3.24, 0.0, 2.98], "volume_change_per_unit_strain": 0.55, "band_gap_eV": [5.607, 5.627, 5.648], "charge_+2": {"change_in_formation_energy_meV": [-10, 0, 2], "the_same_at_the_conduction_band_meV": [-50, 0, 45], "mean_distance_from_Y_to_its_6_nearest_O_Å": [2.247, 2.249, 2.25], "mean_distance_from_an_empty_site_of_O_to_its_neighbours_Å": [2.261, 2.272, 2.281]}, "charge_+1": {"change_in_formation_energy_meV": [25, 0, -29], "the_same_at_the_conduction_band_meV": [6, 0, -7], "mean_distance_from_Y_to_its_6_nearest_O_Å": [2.239, 2.242, 2.246], "mean_distance_from_an_empty_site_of_O_to_its_neighbours_Å": [2.272, 2.281, 2.288]}, "charge_0": {"change_in_formation_energy_meV": [8, 0, -9], "mean_distance_from_Y_to_its_6_nearest_O_Å": [2.267, 2.271, 2.275], "mean_distance_from_an_empty_site_of_O_to_its_neighbours_Å": [2.155, 2.162, 2.169]}, "(+2/+1)_above_the_valence_band_eV": [0.47, 0.435, 0.404], "(+1/0)_above_the_valence_band_eV": [3.866, 3.884, 3.904]}}, "run_times": ["HSE06 relaxation and search for lower states of the perfect supercell, in our DFT code (144 atoms): 38 s on one H100.", "HSE06 relaxation and search for lower states, in our DFT code, 3 runs (143 atoms): 39 to 43 s each on one H100.", "HSE06 relaxations and searches for lower states under strain of the perfect supercell, in our DFT code, 2 runs (144 atoms): 71 to 140 s each on one H200.", "HSE06 relaxations and searches for lower states under strain of the perfect supercell, in our DFT code (144 atoms): 72 s on one H100.", "HSE06 relaxations and searches for lower states under strain, in our DFT code, 3 runs (143 atoms): 204 to 270 s each on one H100.", "DD-r²SCAN relaxation and search for lower states of the perfect supercell, in our DFT code (144 atoms): 51 s on one H100.", "DD-r²SCAN relaxation and search for lower states, in our DFT code, 3 runs (143 atoms): 48 to 81 s each on one H100.", "r²SCAN relaxation and search for lower states of the perfect supercell, in our DFT code (144 atoms): 185 s on 8 vCPUs (AMD EPYC).", "r²SCAN relaxation and search for lower states, in our DFT code, 3 runs (143 atoms): 329 to 593 s each on 8 vCPUs (AMD EPYC 9755)."]}